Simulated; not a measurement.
{"reaction": "CH3CH2OH + SiCl(OSiH3)3 → HCl + Si(OSiH3)3(OCH2CH3)", "site": "SiCl(OSiH3)3 stands for a chloride. The surface is silica.", "what": "Exchange. It breaks H–O and Si–Cl, and makes H–Cl and Si–O.", "about": "In area-selective deposition, unwanted growth often starts at a few sites or flaws of the surface that should stay bare. This is one first reaction at such a site, of a precursor, a fragment of one, an inhibitor, a co-reactant or a by-product. The second reactant is a small molecule that stands for one site of a surface, and its other groups only cap the bonds that would go on into the solid. It's free in the gas, so it lacks the solid's stiffness, crowding and neighbouring sites, and a cap that bends round and binds can set a value or a trend. Each molecule is taken as a monomer, though some dimerise, as many of Al's do. The entropies and rates are those of two free molecules, so they don't give a chance of sticking to a surface. The reaction was listed by rule, so the same pair may react faster in another way, and its molecules may never have been made. A complex may be held by a cap, and needn't be the lowest. Formulas show which atoms were joined at the start, and no multiple bonds.", "method": {"program": "PySCF 2.15.1, in Gaussian basis sets with density fitting. Elements beyond Kr have scalar-relativistic core potentials, and lighter ones no relativity.", "search": "The learned potential OrbMol-v2 searched each molecule's shapes, conformers and spins. It sought the path from random guesses with the bonds half made, and by drawing the free molecules together, and followed each saddle down on both sides. Isomers of one complex are taken to interconvert freely.", "structures": "The lowest few forms of each molecule and the lowest path's saddles were relaxed in ωB97X-D3(BJ), in def2-TZVP with def2-SVP on C and H. So were that path's intermediates, and the reactants' complex and the deepest one where the potential binds them by over 34 kJ/mol, in one whole spin. That functional also gave the harmonic vibrations (by finite differences), the dipoles, the Mayer bond orders and the Hirshfeld charges, whose free atoms are spherical, spin-restricted Hartree–Fock ones.", "energies": "Single points on those structures in def2-TZVPD, with no counterpoise correction. ωB97M-V is the main method, and each molecule has the spin that is lowest in it. Open shells are unrestricted, and so is a singlet saddle, pair's complex or molecule with a partly filled d shell, where ωB97X-D3(BJ) finds that lower. Those states were tested for stability only in that functional, from which the others start. The d⁰ molecules of Cr, Ru and Os were tested too, unless a doubt says otherwise, but are taken as open shells only where all four functionals prefer that by 8 kJ/mol or more, since exact exchange favours it. Other singlet molecules are restricted and untested. r²SCAN has no exact exchange, and usually puts barriers too low. Spin–orbit coupling is left out, but for the levels of free O, OH and halogen atoms, which are from separate first-order PBE0 runs in our DFT code.", "thermal_terms": "Ideal gases at 1 bar, of rigid rotors with unscaled harmonic vibrations, each in one conformer. The entropy of modes under about 100 cm⁻¹ is damped by Grimme's formula. All the methods share these terms.", "rates": "Transition-state theory from the free reactants over each saddle, with Eckart's tunnelling. That is in series with their meeting, as hard spheres 5 Å across, and with the products' parting, by detailed balance with such a meeting (or for a single product, with its falling apart at kT/h). They're forward rates, in the limit of high pressure, with any complex in a steady state. An error of 10 kJ/mol changes one eightfold at 300 °C. The shared entropies' error can be tenfold too, and isn't in the spread."}, "known_errors": ["Against measurements on small molecules, ωB97M-V missed three of our five marks. Its reaction enthalpies are off by 7 kJ/mol on average (8%) in 27 cases with no transition metal, which passed, and by 20 (24%) in 14 with one, which missed. Its 16 rates of abstraction are off threefold on average, which passed. Its 12 other rates are off twentyfold, and their changes between like cases by 106%, which missed. The worst are its only two of transition metals: Ti(NMe2)4 with NH3 is ten million times too slow, for no known reason, and Fe(CO)4 with H2, which changes spin, 20,000 times too fast. Its 20 activation energies are off by 7 kJ/mol (42%), which missed. In that order CCSD(T), which lacks that Ti case, is off by 6%, 16%, elevenfold, eightfold and 21%. Four more cases have no calculated rate. Nearly all the rates are of silanes and germanes, and none is of Mo, W, Ru, Rh or Ir, nor of an exchange between centres, a silylation, an addition to an oxo or a transfer of O.", "In 47 random cases with a rate, most of them small, a separate search from other random starts gave one over ten times higher in 1 (2%), by 300,000 times, and over ten times lower in 2.", "DFT refines only the potential's lowest saddle for a stage, unless that fails. ", "No site's model was checked against a measurement on a surface. So a small difference between two sites may be chance."], "molecules": {"CH3CH2OH": {"spin": "singlet", "reacting_bonds": ["H–O 0.96 Å, order 0.98"], "dipole_D": 1.66, "symmetry_number": 1}, "SiCl(OSiH3)3": {"spin": "singlet", "reacting_bonds": ["Si–Cl 2.06 Å, order 1.12"], "charges_e": ["Si +0.57"], "dipole_D": 0.12, "symmetry_number": 3}, "HCl": {"spin": "singlet", "reacting_bonds": ["H–Cl 1.28 Å, order 0.99"], "dipole_D": 1.26, "symmetry_number": 1}, "Si(OSiH3)3(OCH2CH3)": {"spin": "singlet", "reacting_bonds": ["Si–O 1.63 Å, order 1.22"], "charges_e": ["Si +0.60"], "dipole_D": 1.65, "symmetry_number": 1}}, "reaction_enthalpy_at_298_K_kJ_mol": {"ωB97M-V": -21.3, "PW6B95-D3(BJ)": -19.6, "PBE0-D3(BJ)": -15.3, "r²SCAN-D4": -19.7, "range": "6.0 kJ/mol, 32% of their mean size", "signs": "agree"}, "of_which_zero_point_kJ_mol": -8.1, "reaction_entropy_at_298_K_J_mol_K": -34.3, "ωB97M-V_reaction_free_energy_at_1_bar_kJ_mol": {"100 °C": -8.3, "200 °C": -4.6, "300 °C": -0.9, "400 °C": 2.7}, "paths": [{"whole_spin": "singlet", "tries": 224, "path": "The lowest found. A lower one may exist.", "stages": [{"saddle_between": "the reactants' complex and the products' complex, by descents on the potential, whose saddle is like this one", "imaginary_mode_cm-1": "52i", "enthalpy_over_the_free_reactants_at_298_K_kJ_mol": {"ωB97M-V": 38.8, "PW6B95-D3(BJ)": 37.8, "PBE0-D3(BJ)": 42.0, "r²SCAN-D4": 40.4, "range": "4.2 kJ/mol, 11% of their mean size", "signs": "agree"}, "of_which_zero_point_kJ_mol": 10.1, "entropy_at_298_K_J_mol_K": -220.8, "parting": ["H–O 0.97 Å, order 0.88", "Si–Cl 2.28 Å, order 0.79"], "forming": ["H–Cl 2.17 Å, order 0.09", "Si–O 1.90 Å, order 0.66"], "charge_on_the_first_reactants_atoms_e": 0.32, "structure_Å": "C 0.00 0.00 0.00; H 0.25 -0.67 -0.84; H 0.49 0.97 -0.16; H -1.09 0.15 0.01; C 0.48 -0.63 1.29; H 0.04 -1.62 1.47; H 1.57 -0.72 1.32; O 0.13 0.18 2.45; H -0.79 0.09 2.75; Si 0.97 3.63 5.40; H -0.11 4.58 5.07; H 2.18 4.39 5.81; H 0.56 2.76 6.53; O 1.41 2.74 4.09; Si 0.71 1.94 2.85; Cl -1.21 1.75 4.08; O 2.13 1.44 2.15; Si 3.63 2.07 2.38; H 4.18 1.71 3.70; H 3.64 3.55 2.23; H 4.50 1.48 1.32; O 0.05 2.88 1.69; Si -1.40 3.59 1.40; H -2.45 2.56 1.19; H -1.24 4.37 0.15; H -1.80 4.51 2.50"}], "lowest_complexes_found": [{"what": "the reactants' complex", "enthalpy_over_the_free_reactants_at_298_K_kJ_mol": {"ωB97M-V": -30.5, "PW6B95-D3(BJ)": -30.3, "PBE0-D3(BJ)": -26.3, "r²SCAN-D4": -28.4, "range": "4.2 kJ/mol, 15% of their mean size", "signs": "agree"}, "entropy_at_298_K_J_mol_K": -176.8, "parting": ["H–O 0.97 Å, order 0.95", "Si–Cl 2.06 Å, order 1.09"], "forming": ["H–Cl 2.64 Å, order 0.03", "Si–O 3.12 Å, order 0.00"], "charge_on_the_first_reactants_atoms_e": 0.13}]}], "rates": {"°C": [100, 200, 300, 400], "log10_rate_constant_cm3_per_molecule_and_s": {"ωB97M-V": [-23.3, -21.8, -20.8, -20.0], "PW6B95-D3(BJ)": [-23.1, -21.7, -20.7, -20.0], "PBE0-D3(BJ)": [-23.7, -22.2, -21.1, -20.3], "r²SCAN-D4": [-23.5, -22.0, -20.9, -20.2], "range": [0.6, 0.5, 0.4, 0.3]}, "ωB97M-V_log10_chance_per_collision": [-13.8, -12.4, -11.4, -10.7], "ωB97M-V_limited_at_300_°C_by": "a saddle", "ωB97M-V_tunnelling_factor_at_the_highest_saddle": [1.0, 1.0, 1.0, 1.0]}, "run_times": ["search over shapes, conformers and spins, with the learned potential OrbMol-v2, 4 runs (2 to 24 atoms): 10 to 124 s each on 4 vCPUs (AMD EPYC, Intel Xeon).", "ωB97X-D3(BJ) relaxations and vibrations, and single points in four functionals, in PySCF, 2 runs (2 to 9 atoms): 8 to 112 s each on 4 vCPUs (AMD EPYC, Intel Xeon).", "ωB97X-D3(BJ) relaxations and vibrations, and single points in four functionals, in PySCF, 2 runs (17 to 24 atoms): 846 to 2,217 s each on 16 vCPUs (AMD EPYC).", "search for a reaction's path, with the learned potential OrbMol-v2, 2 runs (26 atoms): 927 to 1,467 s each on 16 vCPUs (AMD EPYC).", "ωB97X-D3(BJ) saddle search and vibrations, and single points in four functionals, in PySCF (26 atoms): 2,971 s on 16 vCPUs (AMD EPYC).", "ωB97X-D3(BJ) relaxation of a complex, its vibrations, and single points in four functionals, in PySCF (26 atoms): 3,404 s on 16 vCPUs (AMD EPYC)."]}